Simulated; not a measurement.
{"formula": "Ca2AgGe2Si", "space_group": "Fmmm", "property": "Bader charges", "method": {"name": "r²SCAN, with Bader's analysis of the density", "program": "our DFT code", "known_error": "In our tests on over 100 crystals, our DFT code's and VASP's mean charges of an element differed by 0.01 e in the median, and by about 0.3 e at most, in perchlorates, where our DFT code's match a calculation with all the electrons."}, "notes": ["A Bader charge is not an oxidation state: in a salt it's usually smaller, and in an alloy it also counts how the atoms share the space.", "Our own script averages the atoms' charges, and gives any maximum of the density on a bond between two like atoms of a non-metal or metalloid to those atoms.", "Electrons between the atoms, as in an electride, count as an atom's unless the density has a maximum there."], "structure": {"cell": {"a": 8.443, "b": 8.658, "c": 14.649}, "sites": [["Ca", "8f", 0.25, 0.25, 0.25], ["Ca", "8h", 0, 0.2478, 0], ["Ag", "8i", 0, 0, 0.3293], ["Ge", "16n", 0.2552, 0, 0.417], ["Si", "8i", 0, 0, 0.1633]], "relaxed_in": "r²SCAN", "starting_structure": "a guess, made by putting other elements into a known structure and scaling its cell"}, "values": {"mean_charges_e": {"Ca": 1.42, "Ag": -0.68, "Ge": -0.84, "Si": -0.48}, "mean_basin_volumes_Å3": {"Ca": 14.6, "Ag": 25.9, "Ge": 26.9, "Si": 24.8}}, "ground_state": {"method": "r²SCAN", "program": "our DFT code", "energy_above_hull_meV_per_atom": 3, "magnetic_order": "none"}, "run_times": {"this_property": ["Our DFT code, r²SCAN single point with Bader charges (12 atoms, 360 k-points): 10 s on 16 vCPUs (Intel Xeon)."]}}